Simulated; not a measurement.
{"material": "Pm-3n Nb₃Sn(100) on Fm-3m CdO(100)", "family": "metals on semiconductors and insulators", "design": {"substrate": "CdO", "film": "Nb3Sn", "fit": 1}, "method": "One abrupt interface between two stoichiometric slabs in vacuum, at 0 K, with the film strained to the substrate. Indices are on the axes of each space group's standard setting. Each crystal was relaxed beforehand in r²SCAN+rVV10 in VASP. The learned potential PET-MAD ranked its faces and endings, and with D3 chose the arrangement, and but for magnetic metals and some other magnets set the film's thinning and inner displacements and each slab's far face, which DFT holds as they are. r²SCAN+rVV10 in our DFT code (PAW, 480 eV, dipole correction) relaxed up to 6 Å on each side of the interface, and the same atoms of each slab alone, for up to three pairs of endings. The values are those of the pair with the highest work of separation less the cost of its two cuts, which is the potential's less what the bare slabs gain in DFT. Band edges are those of the unstrained bulk crystals in HSE06, plus any spin–orbit shift from r²SCAN in VASP, lined up by the atoms' potentials in each slab's middle, and followed to the interface along any field there.", "check_against_measurements": {"summary": "The barriers were compared with published measurements on 249 pairs, whatever face was measured and with a pair's two barriers related by its measured gap, and were 0.45 eV off for electrons and 0.53 for holes (root mean square), with the largest misses on wide gaps. Their differences between two substrates under one metal beat predicting none, though for electrons only narrowly without the gaps of over 5 eV, but those between two metals on one substrate didn't: they were 0.44 eV off against 0.38, though 70% of those measured at 0.2 eV or more had the right sign. The works were compared with those of 62 pairs, mostly from liquid drops on ceramics or glass and then raised by 28% (the median by which the solid metals' calculated surface energies exceed their liquids' measured surface tensions), and were 0.76 J/m² too high on average, most of all on nitrides, SiC and diamond, and their differences were worse than predicting none (1.04 against 0.54 J/m²). The dipole is unchecked. Where two metals' barriers were calculated to differ by 0.65 eV or more, the measured difference was typically a third of that, so a ranking of metals is the calculation's, and may not hold in real contacts. The 25 electron barriers that were calculated at 0.6 eV or less, with 1.5 eV or more for holes, were 0.5 eV too low on average. About a fifth of the library was added after this comparison: most of its magnets, ordered alloys and semimetals, every crystal of over 24 atoms, and those with Pr, Nd or a noble gas. Eleven electron barriers with those metals, seven of them Cr's, were then 0.77 eV off, or 0.43 without Cr on BN, which was 2.2 eV too low. Three more were stopped unfinished.", "properties": {"electron barrier": {"bar": "missed, with an error in a change of substrate of 0.63 eV, against a bar of 0.40 and 1.31 for predicting no change", "least_change_taken_as_resolved": "0.65 eV"}, "hole barrier": {"bar": "missed, with an error in a change of substrate of 0.80 eV, against a bar of 0.40 and 1.71 for predicting no change", "least_change_taken_as_resolved": "0.8 eV"}}, "failed": {"a barrier's change between two metals on one substrate": "an error of 0.44 eV, against a bar of 0.40 and 0.38 for predicting no change", "work of separation": "an error in a change of 1.04 J/m², against a bar of 0.45 and 0.54 for predicting no change"}}, "known_limit": "Against measurements of liquid metals on crystals with a gap, this method's works of separation did worse than predicting no change. They are those of ideal, clean faces, and can be many times the measured ones, above all on diamond, SiC and nitrides. Our DFT code often warns that a k-mesh, which is shifted off Γ, lacks the crystal's symmetry. For 107 bulk crystals with that warning, the HSE06 gaps were within 0.1 eV of VASP's. Its effect on the slabs is untested.", "warnings": ["Nothing tests how far the two crystals would react in time, or whether this interface could be grown. Other faces, endings or oxygen contents can give very different values."], "caution": "Some of these results are doubtful; see the notes after them.", "substrate": {"formula": "CdO", "space_group": "Fm-3m", "lattice_lengths_A": [4.706, 4.706, 4.706], "face": "(100)", "cells_in_the_ending": 1, "outer_planes_before_relaxing": "CdO, CdO at 2.4 Å", "on_the_relaxed_bare_face": "each element's outermost atom lies at a depth of 0.0 Å for O and 0.0 Å for Cd", "hse06_gap_eV": 0.88, "r2scan_rvv10_gap_without_spin_orbit_coupling_eV": 0.06, "spin_orbit_coupling_included": true, "bare_ionisation_energy_eV": 5.72, "bare_electron_affinity_eV": 4.84}, "film": {"formula": "Nb3Sn", "space_group": "Pm-3n", "lattice_lengths_A": [5.291, 5.291, 5.291], "face": "(100)", "cells_in_the_ending": 1, "outer_planes_before_relaxing": "Nb, Nb₂Sn at 1.3 Å, Nb at 2.6 Å", "on_the_relaxed_bare_face": "each element's outermost atom lies at a depth of 0.0 Å for Nb and 1.1 Å for Sn", "note": "The lattice lengths are the unstrained crystal's, and the bare levels the strained film's.", "bare_work_function_eV": 3.68}, "fit": "2 cells of Nb₃Sn(100) on 5 of CdO(100), with [01-1] along [01-3], in 55.4 Å² and 140 atoms; the film is strained by −0.6% and −0.6% in the plane and +0.6% along its normal", "values": {"electron_barrier_eV": -0.92, "hole_barrier_eV": 1.79, "work_of_separation_J_per_m2": 2.56, "shortest_distance_across_A": 1.88, "interface_dipole_eV": -0.25}, "standard_errors": {"electron_barrier_eV": 0.92, "hole_barrier_eV": 0.92, "interface_dipole_eV": 0.92}, "definitions": {"electron_barrier_eV": "The substrate's conduction edge less the Fermi level.", "hole_barrier_eV": "The Fermi level less the substrate's valence edge.", "work_of_separation_J_per_m2": "The energy to part the interface into two relaxed slabs, with the film still strained.", "shortest_distance_across_A": "The shortest distance between an atom of the substrate and one of the film.", "interface_dipole_eV": "How far joining raises the film's levels against the substrate's, from where a common vacuum level puts them.", "standard_errors": "Rough allowances for tied endings, a field in a slab, charge in r²SCAN's bands or a semimetal's gap on the k-mesh. They aren't statistical, and leave out the method's own error."}, "search": ["the learned potential PET-MAD, with D3's dispersion, relaxed 32 placings of 2 pairs of endings, and has a work of separation of 2.61 J/m² for this one", "CdO ends, before relaxing and in one cell of its face, in CdO, CdO at 2.4 Å", "Nb₃Sn ends, before relaxing and in one cell of its face, in Nb, Nb₂Sn at 1.3 Å, Nb at 2.6 Å"], "other_endings": ["in the same DFT with Nb₃Sn ending in Nb₂Sn, Nb at 1.3 Å, Nb₂Sn at 2.6 Å, which ranks 0.62 J/m² behind: electron barrier −1.25 eV, hole barrier 2.13 eV, dipole +0.58 eV and work of separation 2.01 J/m², with a bare work function of 4.16 eV for Nb₃Sn and Nb–O nearest across (its joined cell's furthest atom, of O, moved 1.36 Å; less sure, for charge in r²SCAN's own bands, a negative barrier and a rearranged joined cell)"], "bonding": "shortest distance across 1.88 Å (Nb–O, the film's atom first); contacts within 1.17 times their covalent radii and 0.7 Å of both atoms' shortest: Nb–O 10.8 per nm² at 1.88–2.16 Å, Nb–Cd 7.2 per nm² at 2.86–3.45 Å, Sn–Cd 1.8 per nm² at 3.05 Å", "structure": {"cell_A": [[3.327, 6.655, 0.0], [-6.655, 3.327, 0.0], [0.0, 0.0, 50.4]], "symbols": "Cd O Cd O Cd O Cd O Cd O Cd O Cd O Cd O Cd O Cd O Cd O Cd O Cd O Cd O Cd O Cd O Cd O Cd O Cd O Cd O Cd O Cd O Cd O Cd O Cd O Cd O Cd O Cd O Cd O Cd O Cd O Cd O Cd O Cd O Cd O Cd O Cd O Cd O Cd O Cd O Cd O Cd O Cd O Cd O Cd O Cd O Cd O Cd O Cd O Cd O Nb Nb Sn Nb Nb Nb Sn Nb Nb Nb Sn Nb Nb Nb Sn Nb Nb Nb Sn Nb Nb Nb Sn Nb Nb Nb Sn Nb Nb Nb Sn Nb Nb Nb Sn Nb Nb Nb Sn Nb", "substrate_atoms": 100, "positions_from_the_learned_potential_A": [[-1.66, 4.99, 7.56], [-3.33, 3.33, 7.56], [-3.33, 3.33, 9.89], [-1.67, 4.99, 9.9], [-1.66, 4.99, 12.23], [-3.33, 3.33, 12.23], [-3.33, 3.33, 14.58], [-1.66, 4.99, 14.58], [-1.66, 4.99, 16.93], [-3.33, 3.33, 16.93], [-3.33, 3.33, 19.29], [-1.66, 4.99, 19.29], [-1.66, 4.99, 21.64], [-3.33, 3.33, 21.64], [-3.33, 3.33, 23.99], [-1.66, 4.99, 23.99], [-1.68, 5.05, 26.29], [-3.3, 3.34, 26.44], [-3.11, 2.59, 28.53], [-3.03, 3.89, 30.34], [-1.66, 8.32, 7.56], [-3.33, 6.65, 7.56], [-3.33, 6.65, 9.89], [-1.67, 8.32, 9.9], [-1.66, 8.32, 12.23], [-3.33, 6.65, 12.23], [-3.33, 6.65, 14.58], [-1.66, 8.32, 14.58], [-1.66, 8.32, 16.93], [-3.33, 6.65, 16.93], [-3.33, 6.65, 19.29], [-1.66, 8.32, 19.29], [-1.66, 8.32, 21.64], [-3.33, 6.65, 21.64], [-3.33, 6.65, 23.99], [-1.66, 8.32, 23.99], [-1.7, 8.23, 26.28], [-3.4, 6.64, 26.33], [-3.73, 7.46, 29.75], [-1.69, 8.19, 28.51], [-4.99, 4.99, 7.56], [-3.33, 9.98, 7.56], [3.32, 6.65, 9.89], [-5.0, 4.99, 9.9], [-4.99, 4.99, 12.23], [0.0, 0.0, 12.23], [0.0, 0.0, 14.58], [-4.99, 4.99, 14.58], [-4.99, 4.99, 16.93], [0.0, 0.0, 16.93], [0.0, 0.0, 19.29], [-4.99, 4.99, 19.29], [-4.99, 4.99, 21.64], [0.0, 0.0, 21.64], [0.0, 0.0, 23.99], [-4.99, 4.99, 23.99], [-4.96, 5.04, 26.34], [0.02, 0.1, 26.55], [-6.39, 3.34, 28.74], [-5.44, 5.46, 29.07], [1.66, 4.99, 7.56], [-0.0, 3.33, 7.56], [-0.0, 3.33, 9.89], [1.66, 4.99, 9.9], [1.66, 4.99, 12.23], [-0.0, 3.33, 12.23], [-0.0, 3.33, 14.58], [1.66, 4.99, 14.58], [1.66, 4.99, 16.93], [-0.0, 3.33, 16.93], [-0.0, 3.33, 19.29], [1.66, 4.99, 19.29], [1.66, 4.99, 21.64], [-0.0, 3.33, 21.64], [-0.0, 3.33, 23.99], [1.66, 4.99, 23.99], [1.67, 5.01, 26.34], [-0.02, 3.32, 26.42], [-0.29, 3.68, 28.65], [1.42, 5.43, 28.79], [-1.66, 1.66, 7.56], [-0.0, 6.65, 7.56], [-0.0, 6.65, 9.89], [-1.67, 1.66, 9.9], [-1.66, 1.66, 12.23], [-0.0, 6.65, 12.23], [-0.0, 6.65, 14.58], [-1.66, 1.66, 14.58], [-1.66, 1.66, 16.93], [-0.0, 6.65, 16.93], [-0.0, 6.65, 19.29], [-1.66, 1.66, 19.29], [-1.66, 1.66, 21.64], [-0.0, 6.65, 21.64], [-0.0, 6.65, 23.99], [-1.66, 1.66, 23.99], [-1.65, 1.62, 26.23], [0.04, 6.64, 26.28], [-1.56, 6.03, 29.2], [-1.85, 1.5, 30.18], [-1.83, 4.33, 42.55], [-0.95, 1.69, 42.54], [1.11, 3.84, 42.84], [0.28, 6.34, 41.51], [-0.13, 3.43, 40.13], [-4.29, 7.58, 40.14], [-2.21, 5.5, 40.0], [0.28, 6.34, 38.78], [-1.8, 4.26, 37.44], [-0.96, 1.76, 37.44], [1.12, 3.84, 37.44], [0.29, 6.34, 36.09], [-0.13, 3.42, 34.81], [-4.29, 7.57, 34.78], [-2.19, 5.48, 34.81], [0.29, 6.35, 33.35], [-1.88, 4.31, 32.01], [-1.01, 1.76, 32.12], [1.04, 3.85, 32.2], [0.97, 6.35, 30.46], [-3.5, 9.32, 42.55], [-2.61, 6.68, 42.54], [-3.88, 2.18, 42.84], [-4.71, 4.68, 41.51], [-1.8, 8.42, 40.13], [-2.63, 2.59, 40.14], [-0.55, 0.51, 40.0], [-4.71, 4.67, 38.78], [-3.46, 9.26, 37.44], [-2.62, 6.75, 37.44], [-3.87, 2.18, 37.44], [-4.71, 4.68, 36.12], [-1.8, 8.4, 34.83], [-2.65, 2.59, 34.75], [-0.56, 0.51, 34.79], [-4.71, 4.69, 33.44], [-3.46, 9.33, 32.13], [-2.66, 6.69, 32.26], [-3.98, 2.11, 32.2], [-4.68, 4.76, 30.7]], "relaxed_positions_A": [[-1.66, 4.99, 7.56], [-3.33, 3.33, 7.56], [-3.33, 3.33, 9.89], [-1.67, 4.99, 9.9], [-1.66, 4.99, 12.23], [-3.33, 3.33, 12.23], [-3.33, 3.33, 14.58], [-1.66, 4.99, 14.58], [-1.66, 4.99, 16.93], [-3.33, 3.33, 16.93], [-3.33, 3.33, 19.29], [-1.66, 4.99, 19.29], [-1.66, 4.99, 21.64], [-3.33, 3.33, 21.64], [-3.33, 3.33, 23.99], [-1.66, 4.99, 23.99], [-1.68, 5.05, 26.3], [-3.32, 3.38, 26.37], [-3.05, 2.58, 28.52], [-3.01, 3.91, 30.31], [-1.66, 8.32, 7.56], [-3.33, 6.65, 7.56], [-3.33, 6.65, 9.89], [-1.67, 8.32, 9.9], [-1.66, 8.32, 12.23], [-3.33, 6.65, 12.23], [-3.33, 6.65, 14.58], [-1.66, 8.32, 14.58], [-1.66, 8.32, 16.93], [-3.33, 6.65, 16.93], [-3.33, 6.65, 19.29], [-1.66, 8.32, 19.29], [-1.66, 8.32, 21.64], [-3.33, 6.65, 21.64], [-3.33, 6.65, 23.99], [-1.66, 8.32, 23.99], [-1.7, 8.25, 26.29], [-3.39, 6.66, 26.31], [-3.79, 7.44, 29.81], [-1.67, 8.26, 28.5], [-4.99, 4.99, 7.56], [-3.33, 9.98, 7.56], [3.32, 6.65, 9.89], [-5.0, 4.99, 9.9], [-4.99, 4.99, 12.23], [0.0, 0.0, 12.23], [0.0, 0.0, 14.58], [-4.99, 4.99, 14.58], [-4.99, 4.99, 16.93], [0.0, 0.0, 16.93], [0.0, 0.0, 19.29], [-4.99, 4.99, 19.29], [-4.99, 4.99, 21.64], [0.0, 0.0, 21.64], [0.0, 0.0, 23.99], [-4.99, 4.99, 23.99], [-4.95, 5.04, 26.37], [-0.0, 0.08, 26.54], [-6.44, 3.32, 28.77], [-5.36, 5.43, 29.0], [1.66, 4.99, 7.56], [-0.0, 3.33, 7.56], [-0.0, 3.33, 9.89], [1.66, 4.99, 9.9], [1.66, 4.99, 12.23], [0.0, 3.33, 12.23], [0.0, 3.33, 14.58], [1.66, 4.99, 14.58], [1.66, 4.99, 16.93], [0.0, 3.33, 16.93], [0.0, 3.33, 19.29], [1.66, 4.99, 19.29], [1.66, 4.99, 21.64], [0.0, 3.33, 21.64], [0.0, 3.33, 23.99], [1.66, 4.99, 23.99], [1.66, 5.02, 26.36], [0.01, 3.32, 26.35], [-0.32, 3.61, 28.63], [1.35, 5.39, 28.78], [-1.66, 1.66, 7.56], [-0.0, 6.65, 7.56], [-0.0, 6.65, 9.89], [-1.67, 1.66, 9.9], [-1.66, 1.66, 12.23], [0.0, 6.65, 12.23], [0.0, 6.65, 14.58], [-1.66, 1.66, 14.58], [-1.66, 1.66, 16.93], [0.0, 6.65, 16.93], [0.0, 6.65, 19.29], [-1.66, 1.66, 19.29], [-1.66, 1.66, 21.64], [0.0, 6.65, 21.64], [0.0, 6.65, 23.99], [-1.66, 1.66, 23.99], [-1.65, 1.63, 26.24], [0.03, 6.64, 26.26], [-1.56, 6.09, 29.19], [-1.84, 1.47, 30.23], [-1.78, 4.33, 42.6], [-0.9, 1.69, 42.59], [1.16, 3.84, 42.89], [0.33, 6.34, 41.56], [-0.08, 3.42, 40.18], [-4.24, 7.58, 40.19], [-2.16, 5.5, 40.05], [0.34, 6.33, 38.83], [-1.75, 4.26, 37.49], [-0.91, 1.75, 37.49], [1.17, 3.84, 37.49], [0.31, 6.33, 36.14], [-0.11, 3.39, 34.88], [-4.27, 7.56, 34.8], [-2.18, 5.46, 34.86], [0.29, 6.31, 33.39], [-1.87, 4.3, 32.03], [-1.04, 1.76, 32.21], [1.03, 3.82, 32.23], [0.95, 6.34, 30.46], [-3.44, 9.32, 42.6], [-2.56, 6.68, 42.59], [-3.83, 2.17, 42.89], [-4.66, 4.67, 41.56], [-1.74, 8.41, 40.18], [-2.57, 2.59, 40.19], [-0.5, 0.51, 40.05], [-4.66, 4.67, 38.83], [-3.41, 9.25, 37.49], [-2.57, 6.75, 37.49], [-3.82, 2.17, 37.49], [-4.69, 4.67, 36.16], [-1.79, 8.36, 34.94], [-2.59, 2.57, 34.82], [-0.53, 0.48, 34.82], [-4.71, 4.69, 33.46], [-3.46, 9.3, 32.13], [-2.68, 6.67, 32.33], [-3.99, 2.11, 32.34], [-4.67, 4.72, 30.66]], "largest_force_eV_per_A": 0.076}, "notes_on_the_results": {"warnings": ["r²SCAN all but closes CdO's gap, so its edges are less sure.", "The Fermi level has reached r²SCAN's own conduction band, whose carriers hold it back, so the barriers are less sure. The edges are read just behind the relaxed atoms.", "A negative barrier's size isn't reliable, since the edges were corrected after the charge had settled, and the k-mesh misses the band's extremum. It means that there is little or no barrier, and that the other is about the gap.", "The joined cell has rearranged, moving an atom of O in CdO by 2.4 Å, and another search could end elsewhere.", "The crystals have begun to react or mix, and the values include that. These atoms have lost at least half of their shortest bonds to their own crystal, and are bonded to the other: 2 O of CdO (from Cd to Nb)."]}, "run_times": ["structure search with the learned potential PET-MAD and D3 (140 atoms): 365 s on 16 vCPUs (AMD EPYC).", "r²SCAN+rVV10 potentials and edges of a bulk crystal in our DFT code (2 atoms): 6 s on 16 vCPUs (AMD EPYC).", "HSE06 band edges of a bulk crystal in our DFT code (2 atoms): 5 s on 16 vCPUs (AMD EPYC).", "r²SCAN+rVV10 relaxation of a slab in our DFT code, 5 runs (40 to 140 atoms): 78 to 714 s each on 16 vCPUs (AMD EPYC, Intel Xeon).", "r²SCAN+rVV10 single point of a slab in our DFT code, 5 runs (40 to 140 atoms): 32 to 478 s each on 16 vCPUs (Intel Xeon)."]}